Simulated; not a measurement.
{"formula": "K3CmBr6", "space_group": "P2_1/c", "property": "magnetic ground state among collinear orders", "method": {"name": "r²SCAN+rVV10", "program": "dft", "known_error": "On compounds of Ce, Yb and the actinides in our tests, it told rightly whether a magnet has a net moment or is an antiferromagnet in 29 of 41, and gave moments to 30 of 43 that have no magnetic order."}, "notes": ["The moments are spins alone, and a site's is that within a sphere whose radius is about 0.4 of its atom's shortest bond.", "The values with spin–orbit coupling rest on a further run, with no atom moved and the spins started along c. All the others leave it out.", "Nearly all the compounds of Cm from which the hull is built are copies of like elements' compounds, so a missing competing phase is likelier than usual.", "The gap of a halide in r²SCAN+rVV10 is typically 25 to 35% too narrow, by our tests.", "With spin–orbit coupling a gap in r²SCAN+rVV10 is usually too narrow, so it needn't be nearer the real one than the gap without."], "caution": "Some of these results are doubtful; see the notes after them.", "values": {"magnetic_order": "ferromagnetic", "kind_of_order_is_decided_in_this_method": false, "net_moment_μB_per_formula_unit": 7.0, "magnetisation_T": 0.23, "site_moments_μB": {"Cm": 6.74}, "with_spin_orbit": {"sizes_of_spin_moments_μB": {"Cm": 6.58}, "net_spin_moment_μB_per_formula_unit": 6.84}, "without_it_on_the_same_k_points": {"sizes_of_spin_moments_μB": {"Cm": 6.74}, "net_spin_moment_μB_per_formula_unit": 7.0}}, "structure": {"cell": {"a": 7.57, "b": 8.396, "c": 13.164, "beta": 122.65}, "sites": [["K", "2a", 0, 0, 0], ["K", "4e", 0.205, 0.0943, 0.7447], ["Cm", "2d", 0.5, 0, 0.5], ["Br", "4e", 0.1308, 0.1712, 0.4403], ["Br", "4e", 0.2669, 0.7084, 0.4239], ["Br", "4e", 0.4071, 0.057, 0.2624]], "relaxed_in": "r²SCAN+rVV10", "starting_structure": "a guess, made by putting other elements into another crystal's structure, with its cell estimated from like compounds, by learned potentials and a fit to DFT's volumes"}, "ground_state": {"method": "r²SCAN+rVV10", "program": "dft", "energy_above_hull_meV_per_atom": 31}, "notes_on_the_results": {"notes": ["The magnetic order is undecided, since the lowest states are too close to rank with confidence. One of them has opposed spins and no net moment, and the values are for another. The spins lie 7.6 Å or more apart and hardly couple, so they would be paramagnetic at all but the lowest temperatures.", "This is the lowest state found from six collinear starts. The gap depends on the order: in r²SCAN+rVV10 and on the same k-points, another state, with opposed spins and no net moment, has a gap that is 0.12 eV wider."]}}